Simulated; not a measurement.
{"subject": "Diffusion of the Ti interstitial along the (011) twin boundary of TiSi2 (C54)", "series": ["Interstitials diffusing along the (011) twin boundary of TiSi2 (C54), in which the moving element changes", "Diffusion of the Ti interstitial along grain boundaries of TiSi2 (C54), in which the boundary changes"], "method": "Plane-wave PAW r²SCAN, at a cutoff of 360 eV, with no spin–orbit coupling, zero-point energy, tunnelling or entropy. The periodic cell has 192 sites and one defect, 11.2 Å from its images. Its size is fixed, as are the atoms at its second boundary, 12.0 Å away. The perfect crystal's cell has 96 sites, and meshes that are about as dense. The perfect crystal's lowest form was also relaxed in r²SCAN in a cell of 384 sites. That changes its lowest energy by -0.21 eV in r²SCAN, and the segregation energies count from there. PBEsol and RPBE take r²SCAN's change. The perfect crystal's barriers are still the smaller cell's. A learned potential proposed the defect's forms and the hops between them, some of several atoms at once, within about 4.5 Å of the boundary. An optimiser of ours then relaxed on r²SCAN's forces the forms that might be lowest, and the forms and saddles of the lowest routes, aiming at 0.03 eV/Å, on 4 k-points and with a Gaussian smearing of 0.25 eV. Those runs had no spin. Hops in which atoms pass from site to site in a ring round the cell, or that take an antisite about half its width from the rest of the defect, were left out. Each relaxed hop was traced from end to end, in steps that move no atom by more than about 1 Å, so a short one may have no points but its ends and its top. No frequencies were calculated. Each energy is a single point on 22 k-points, with a search for lower electronic states, extrapolated from a smearing of 0.15 eV. There the program solves a few k-points and interpolates to the rest, and the search's trials take a coarser mesh. The other methods are such single points on r²SCAN's deciding structures, on 22 k-points, scaled to their own volume of TiSi2: PBEsol (330 eV, lengths × 0.996) and RPBE (330 eV, lengths × 1.0114). Lengths, charges and moments are r²SCAN's. A route is a chain of hops that carries the defect on without end, at least partly along the named direction, and its migration barrier is its highest point over that defect's lowest form. Forms with Ti on the other element's site, beside an extra atom of that, were sought too, and a barrier counts from one if it's lowest. Hops to them weren't sought systematically, though any that turned up count, and that atom wasn't followed away. The clean boundary has the crystal's composition, and a strongly bound defect may mean that a real one doesn't. Each migration barrier counts from the lowest state in its own cell, so where the boundary binds the mover it can have a higher one than the crystal and still carry more.", "known_errors": "In random cases without a gap, a second search, twice as hard and on another potential, changed the easiest direction's value by 0.03 eV on average (2% of the mean value), and by over 0.1 eV in 4 of 32, and the other direction's by 0.02 eV on average (1% of the mean value), and by over 0.1 eV in 3 of 32. In tests, mostly of metals' grain boundaries, a new search in a cell of about twice the area changed the easiest direction's value by 0.15 eV on average (8% of the mean value), and by over 0.1 eV in 7 of 12, and the other direction's by 0.13 eV on average (6% of the mean value), and by over 0.1 eV in 3 of 11. One ordered boundary or interface at 0 K isn't a real one, which is more disordered and has many routes. ", "lab_check": "Too few measurements could be compared to pass or fail our migration barriers in conducting compounds. The mean error of r²SCAN was 1.56 eV for 3 loosely measured activation energies of guests in films of TiN (205% of their size, with all of ours too high). Such measurements disagree widely, and a film may have open gaps between its grains.", "clean_boundary": {"method": "r²SCAN", "crystal": "C54", "disorientation_deg": 88.03, "energy_J_m2": 0.273, "excess_volume_A": 0.12, "work_of_separation_J_m2": 3.71, "roomiest_hole_radius_A": 2.19, "roomiest_hole_radius_in_the_bulk_A": 1.74, "repeat_in_coincidence_cells": 1, "found_by": "A search of 1,394 trials on interatomic potentials, ranked by the learned PET-MAD, varied the grains' slide, the boundary's number of atoms and its repeat, at the crystal's composition. r²SCAN relaxed the lowest candidates, and this is the lowest of those that ended soundly, or the simplest that ties with it."}, "doubts": ["Some of these results are doubtful; see the notes after them."], "in_the_perfect_crystal": [{"defect": "the Ti interstitial", "searched": {"PET-MAD": {"starts": 174, "forms": 8, "paths": 549}, "r²SCAN": {"forms": 6, "paths": 5, "further_tops_looked_at": 14}}, "forms": [{"form": "A", "atoms_between_sites": ["Si", "Si", "Ti"], "Ti_atom_farthest_off_a_site": {"neighbours_A": {"Si": [2.4, 2.4, 2.67, 2.67, 2.69, 2.69], "Ti": [2.5, 2.51]}, "next_atom_beyond_those_A": 3.35, "Voronoi_volume_A3": 14.2, "from_the_nearest_Ti_site_A": 2.32, "Bader_charge_e": 0.91}, "host_atoms_well_off_their_sites": 3, "over_the_lowest_form_eV": {"r²SCAN": 0.0}}, {"form": "B", "antisites": ["Ti on Si"], "atoms_between_sites": ["Si", "Si"], "Ti_atom_farthest_off_a_site": {"neighbours_A": {"Si": [2.36, 2.42, 2.47, 2.73, 2.76, 2.79, 2.93], "Ti": [2.45, 2.76, 2.81, 2.83]}, "next_atom_beyond_those_A": 3.5, "Voronoi_volume_A3": 13.5, "from_the_nearest_Ti_site_A": 2.3, "Bader_charge_e": 0.97}, "host_atoms_well_off_their_sites": 3, "over_the_lowest_form_eV": {"r²SCAN": 0.46}}, {"form": "C", "antisites": ["Ti on Si"], "atoms_between_sites": ["Si", "Si"], "Ti_atom_farthest_off_a_site": {"neighbours_A": {"Si": [2.56, 2.58, 2.66, 2.67, 2.75, 2.91, 3.05, 3.13, 3.25], "Ti": [2.57, 2.65, 2.67, 2.89, 2.89]}, "next_atom_beyond_those_A": 4.05, "Voronoi_volume_A3": 14.2, "from_the_nearest_Ti_site_A": 2.44}, "host_atoms_well_off_their_sites": 3, "over_the_lowest_form_eV": {"r²SCAN": 0.47}}, {"form": "D", "antisites": ["Ti on Si"], "atoms_between_sites": ["Si", "Si"], "Ti_atom_farthest_off_a_site": {"neighbours_A": {"Si": [2.47, 2.61, 2.63, 2.64, 2.65, 2.85, 2.86], "Ti": [2.56, 2.58, 2.61, 2.93, 2.97]}, "next_atom_beyond_those_A": 3.4, "Voronoi_volume_A3": 13.6, "from_the_nearest_Ti_site_A": 2.35}, "host_atoms_well_off_their_sites": 3, "over_the_lowest_form_eV": {"r²SCAN": 0.49}}, {"form": "E", "antisites": ["Ti on Si"], "atoms_between_sites": ["Si", "Si"], "Ti_atom_farthest_off_a_site": {"neighbours_A": {"Si": [2.37, 2.48, 2.53, 2.66, 2.74], "Ti": [2.52, 2.58, 2.72, 2.79]}, "next_atom_beyond_those_A": 3.12, "Voronoi_volume_A3": 13.7, "from_the_nearest_Ti_site_A": 2.37}, "host_atoms_well_off_their_sites": 3, "over_the_lowest_form_eV": {"r²SCAN": 0.75}}, {"form": "F", "atoms_between_sites": ["Si", "Si", "Ti"], "Ti_atom_farthest_off_a_site": {"neighbours_A": {"Si": [2.38, 2.43, 2.6, 2.67, 2.74, 2.98], "Ti": [2.42, 2.6]}, "next_atom_beyond_those_A": 3.14, "Voronoi_volume_A3": 14.7, "from_the_nearest_Ti_site_A": 2.17}, "host_atoms_well_off_their_sites": 3, "over_the_lowest_form_eV": {"r²SCAN": 1.16}}], "main_hops": [{"hop": 1, "between_forms": ["A", "B"], "atoms_that_move_A": [["Ti", 1.14], ["Si", 1.06], ["Si", 1.06]], "Ti_at_the_top": {"neighbours_A": {"Si": [2.35, 2.41, 2.52, 2.77, 2.83], "Ti": [2.44, 2.68, 2.86, 2.95]}, "next_atom_beyond_those_A": 2.99, "Voronoi_volume_A3": 13.8}, "top_over_its_two_ends_eV": {"r²SCAN": [0.53, 0.06]}, "top_over_the_lowest_form_eV": {"r²SCAN": 0.53}}, {"hop": 2, "between_forms": ["E", "C"], "atoms_that_move_A": [["Si", 1.26], ["Si", 1.23], ["Si", 0.93]], "Si_at_the_top": {"neighbours_A": {"Si": [2.24, 2.28, 2.4, 2.69], "Ti": [2.44, 2.54, 2.61, 2.71]}, "next_atom_beyond_those_A": 2.96, "Voronoi_volume_A3": 12.9, "Bader_charge_e": -0.86}, "top_over_its_two_ends_eV": {"r²SCAN": [0.09, 0.37]}, "top_over_the_lowest_form_eV": {"r²SCAN": 0.84}}, {"hop": 3, "between_forms": ["B", "C"], "atoms_that_move_A": [["Si", 1.98], ["Si", 1.62], ["Si", 1.29], ["Si", 0.99], ["Ti", 0.95]], "Si_at_the_top": {"neighbours_A": {"Si": [2.21, 2.24, 2.29, 2.32], "Ti": [2.52, 2.55, 2.59, 2.83]}, "next_atom_beyond_those_A": 3.37, "Voronoi_volume_A3": 12.3, "Bader_charge_e": -0.99}, "top_over_its_two_ends_eV": {"r²SCAN": [0.58, 0.57]}, "top_over_the_lowest_form_eV": {"r²SCAN": 1.04}}, {"hop": 4, "between_forms": ["A", "E"], "atoms_that_move_A": [["Si", 1.9], ["Ti", 1.16], ["Si", 1.13], ["Si", 1.01]], "Si_at_the_top": {"neighbours_A": {"Si": [2.24, 2.33, 2.58], "Ti": [2.42, 2.42, 2.54, 2.78]}, "next_atom_beyond_those_A": 2.95, "Voronoi_volume_A3": 13.3}, "top_over_its_two_ends_eV": {"r²SCAN": [1.08, 0.33]}, "top_over_the_lowest_form_eV": {"r²SCAN": 1.08}}], "lowest_route_in_any_direction": {"hops_in_a_repeat": 8, "repeat_A": 4.88, "highest_hop": 4, "migration_barrier_eV": {"r²SCAN": 1.08, "PBEsol": 1.09, "RPBE": 0.95}}}], "at_the_boundary": [{"defect": "the Ti interstitial", "searched": {"PET-MAD": {"starts": 202, "forms": 26, "paths": 1136}, "r²SCAN": {"forms": 9, "paths": 9, "further_tops_looked_at": 13}}, "forms": [{"form": "A", "atoms_between_sites": ["Ti"], "Ti_atom_farthest_off_a_site": {"height_A": 0.0, "neighbours_A": {"Si": [2.41, 2.41, 2.43, 2.43, 2.49, 2.49], "Ti": [2.5, 2.62, 2.65]}, "next_atom_beyond_those_A": 3.28, "Voronoi_volume_A3": 12.3, "from_the_nearest_Ti_site_A": 2.34, "Bader_charge_e": 0.79}, "host_atoms_well_off_their_sites": 1, "over_the_lowest_form_eV": {"r²SCAN": 0.0}}, {"form": "B", "antisites": ["Ti on Si"], "atoms_between_sites": ["Si"], "Ti_atom_farthest_off_a_site": {"height_A": 1.37, "neighbours_A": {"Si": [2.43, 2.5, 2.54, 2.65, 2.66, 2.78, 2.92], "Ti": [2.57, 2.6, 2.65, 2.96, 3.07]}, "next_atom_beyond_those_A": 3.71, "Voronoi_volume_A3": 13.5, "from_the_nearest_Ti_site_A": 2.31, "Bader_charge_e": 0.97}, "host_atoms_well_off_their_sites": 2, "over_the_lowest_form_eV": {"r²SCAN": 0.27}}, {"form": "C", "atoms_between_sites": ["Si", "Si", "Si", "Ti"], "Ti_atom_farthest_off_a_site": {"height_A": 1.47, "neighbours_A": {"Ti": [2.53, 2.54], "Si": [2.54, 2.55, 2.66, 2.67, 2.69, 2.72]}, "next_atom_beyond_those_A": 3.27, "Voronoi_volume_A3": 15.2, "from_the_nearest_Ti_site_A": 2.34, "Bader_charge_e": 0.98}, "host_atoms_well_off_their_sites": 4, "over_the_lowest_form_eV": {"r²SCAN": 0.47}}, {"form": "D", "atoms_between_sites": ["Si", "Si", "Ti"], "Ti_atom_farthest_off_a_site": {"height_A": 0.06, "neighbours_A": {"Si": [2.47, 2.5, 2.52, 2.52, 2.53, 2.58], "Ti": [2.53, 2.57, 2.86]}, "next_atom_beyond_those_A": 3.28, "Voronoi_volume_A3": 13.9, "from_the_nearest_Ti_site_A": 2.31, "Bader_charge_e": 0.91}, "host_atoms_well_off_their_sites": 2, "over_the_lowest_form_eV": {"r²SCAN": 0.56}}, {"form": "E", "antisites": ["Ti on Si"], "atoms_between_sites": ["Si"], "Ti_atom_farthest_off_a_site": {"height_A": 1.35, "neighbours_A": {"Si": [2.47, 2.54, 2.54, 2.55, 2.75, 2.81], "Ti": [2.57, 2.68, 2.72, 2.8, 3.08]}, "next_atom_beyond_those_A": 3.17, "Voronoi_volume_A3": 14.0, "from_the_nearest_Ti_site_A": 2.45, "Bader_charge_e": 0.98}, "host_atoms_well_off_their_sites": 2, "over_the_lowest_form_eV": {"r²SCAN": 0.73}}, {"form": "F", "antisites": ["Ti on Si"], "atoms_between_sites": ["Si"], "Ti_atom_farthest_off_a_site": {"height_A": 2.11, "neighbours_A": {"Si": [2.56, 2.62, 2.66, 2.66, 2.69, 2.85, 3.07, 3.12, 3.15], "Ti": [2.66, 2.74, 2.76, 2.77, 2.92]}, "next_atom_beyond_those_A": 4.13, "Voronoi_volume_A3": 14.3, "from_the_nearest_Ti_site_A": 2.56, "Bader_charge_e": 1.05}, "host_atoms_well_off_their_sites": 2, "over_the_lowest_form_eV": {"r²SCAN": 0.92}}, {"form": "G", "atoms_between_sites": ["Si", "Si", "Ti"], "Ti_atom_farthest_off_a_site": {"height_A": 2.82, "neighbours_A": {"Si": [2.43, 2.52, 2.62, 2.65, 2.71, 2.76], "Ti": [2.49, 2.51]}, "next_atom_beyond_those_A": 3.11, "Voronoi_volume_A3": 14.4, "from_the_nearest_Ti_site_A": 2.32, "Bader_charge_e": 0.93}, "host_atoms_well_off_their_sites": 2, "over_the_lowest_form_eV": {"r²SCAN": 1.19}}, {"form": "H", "atoms_between_sites": ["Si", "Si", "Ti"], "Ti_atom_farthest_off_a_site": {"height_A": 4.43, "neighbours_A": {"Si": [2.42, 2.42, 2.68, 2.69, 2.69, 2.71], "Ti": [2.52, 2.52]}, "next_atom_beyond_those_A": 3.31, "Voronoi_volume_A3": 14.4, "from_the_nearest_Ti_site_A": 2.29, "Bader_charge_e": 0.93}, "host_atoms_well_off_their_sites": 3, "over_the_lowest_form_eV": {"r²SCAN": 1.23}}], "main_hops": [{"hop": 1, "between_forms": ["A", "D"], "atoms_that_move_A": [["Si", 1.53]], "Si_at_the_top": {"height_A": 0.69, "neighbours_A": {"Si": [2.27, 2.39, 2.53], "Ti": [2.44, 2.56, 2.57, 2.62]}, "next_atom_beyond_those_A": 3.02, "Voronoi_volume_A3": 14.1, "Bader_charge_e": -0.83}, "top_over_its_two_ends_eV": {"r²SCAN": [0.65, 0.09]}, "top_over_the_lowest_form_eV": {"r²SCAN": 0.65}}, {"hop": 2, "between_forms": ["E", "B"], "atoms_that_move_A": [["Si", 1.85], ["Si", 1.6]], "Si_at_the_top": {"height_A": 0.8, "neighbours_A": {"Si": [2.28, 2.32, 2.63], "Ti": [2.41, 2.49, 2.57, 2.61]}, "next_atom_beyond_those_A": 3.12, "Voronoi_volume_A3": 13.7, "Bader_charge_e": -0.78}, "top_over_its_two_ends_eV": {"r²SCAN": [0.22, 0.69]}, "top_over_the_lowest_form_eV": {"r²SCAN": 0.96}}, {"hop": 3, "between_forms": ["E", "A"], "atoms_that_move_A": [["Ti", 2.29], ["Si", 2.18]], "Ti_at_the_top": {"height_A": 0.8, "neighbours_A": {"Si": [2.37, 2.44, 2.44, 2.56], "Ti": [2.58, 2.66, 2.73]}, "next_atom_beyond_those_A": 3.03, "Voronoi_volume_A3": 14.4, "Bader_charge_e": 0.92}, "top_over_its_two_ends_eV": {"r²SCAN": [0.31, 1.05]}, "top_over_the_lowest_form_eV": {"r²SCAN": 1.05}}, {"hop": 4, "between_forms": ["B", "D"], "atoms_that_move_A": [["Ti", 1.85], ["Si", 0.99]], "Ti_at_the_top": {"height_A": 0.76, "neighbours_A": {"Si": [2.41, 2.46, 2.46, 2.48, 2.92], "Ti": [2.49, 2.68, 2.71, 2.96]}, "next_atom_beyond_those_A": 3.08, "Voronoi_volume_A3": 14.2, "Bader_charge_e": 0.91}, "top_over_its_two_ends_eV": {"r²SCAN": [0.86, 0.57]}, "top_over_the_lowest_form_eV": {"r²SCAN": 1.13}}, {"hop": 5, "between_forms": ["G", "C"], "atoms_that_move_A": [["Ti", 2.44], ["Si", 1.53], ["Si", 1.37], ["Si", 1.34], ["Si", 1.12], ["Si", 0.9]], "Ti_at_the_top": {"height_A": 1.73, "neighbours_A": {"Si": [2.42, 2.44, 2.45, 2.53, 3.03], "Ti": [2.57, 2.62, 2.64, 2.89]}, "next_atom_beyond_those_A": 3.09, "Voronoi_volume_A3": 14.3, "Bader_charge_e": 0.91}, "top_over_its_two_ends_eV": {"r²SCAN": [1.01, 1.74]}, "top_over_the_lowest_form_eV": {"r²SCAN": 2.21}}, {"hop": 6, "between_forms": ["E", "F"], "atoms_that_move_A": [["Ti", 2.49], ["Si", 2.47], ["Si", 2.27]], "Ti_at_the_top": {"height_A": 1.74, "neighbours_A": {"Si": [2.42, 2.44, 2.45, 2.53], "Ti": [2.56, 2.62, 2.64, 2.88]}, "next_atom_beyond_those_A": 3.05, "Voronoi_volume_A3": 14.3, "Bader_charge_e": 0.91}, "top_over_its_two_ends_eV": {"r²SCAN": [1.47, 1.29]}, "top_over_the_lowest_form_eV": {"r²SCAN": 2.21}}, {"hop": 7, "between_forms": ["G", "F"], "atoms_that_move_A": [["Ti", 2.76], ["Si", 2.58], ["Si", 1.55], ["Si", 0.92]], "Ti_at_the_top": {"height_A": 3.09, "neighbours_A": {"Si": [2.41, 2.46, 2.54, 2.54, 2.69, 2.71], "Ti": [2.47, 2.67]}, "next_atom_beyond_those_A": 3.05, "Voronoi_volume_A3": 14.2, "Bader_charge_e": 1.03}, "top_over_its_two_ends_eV": {"r²SCAN": [1.04, 1.32]}, "top_over_the_lowest_form_eV": {"r²SCAN": 2.23}}], "lowest_route_along_[100]": {"hops_in_a_repeat": 8, "repeat_A": {"[100]": 4.78, "[01-1]": 0.0}, "highest_hop": 7, "migration_barrier_eV": {"r²SCAN": 2.23, "PBEsol": 2.46, "RPBE": 2.15}}, "lowest_route_along_[01-1]": {"hops_in_a_repeat": 8, "repeat_A": {"[100]": 0.0, "[01-1]": 5.92}, "highest_hop": 4, "migration_barrier_eV": {"r²SCAN": 1.13, "PBEsol": 1.07, "RPBE": 0.99}}}], "result": {"in the perfect crystal": {"migration_barrier_eV": {"r²SCAN": 1.08, "PBEsol": 1.09, "RPBE": 0.95}}, "along [100]": {"migration_barrier_eV": {"r²SCAN": 2.23, "PBEsol": 2.46, "RPBE": 2.15}}, "along [01-1]": {"migration_barrier_eV": {"r²SCAN": 1.13, "PBEsol": 1.07, "RPBE": 0.99}}, "segregation_energy_eV_negative_if_bound": {"r²SCAN": -1.36, "PBEsol": -1.64, "RPBE": -1.38}, "easiest_top_over_the_lowest_state_in_the_perfect_crystal_eV": {"r²SCAN": -0.23, "PBEsol": -0.58, "RPBE": -0.39}, "easiest_direction_less_the_perfect_crystal_eV": {"r²SCAN": 0.05, "PBEsol": -0.02, "RPBE": 0.04}, "agreement": "In r²SCAN, PBEsol and RPBE the difference is within 0.05 eV of zero.", "with_the_segregation_energy_counted": {"about": "That difference plus the segregation energy is the change in the activation energy of the flux that this defect carries, while it's dilute and in equilibrium with the perfect crystal. A strongly bound one soon fills its sites, and then gains less. Another defect may carry more.", "easiest_direction_less_the_perfect_crystal_eV": {"r²SCAN": -1.31, "PBEsol": -1.66, "RPBE": -1.34}, "agreement": "The methods agree on the sign. In r²SCAN, PBEsol and RPBE that flux has a lower activation energy along the boundary. They span 0.35 eV, or 21% of the largest."}, "log10_rates": {"about": "The common logarithm of (kT/h) exp(−E/kT), per second, with that migration barrier as E. The prefactor is assumed, and entropies and correlation are left out, so it may be off by a few powers of ten. It's for a defect that is already there.", "at_100_C": {"easiest direction": {"r²SCAN": -2.4, "PBEsol": -1.6, "RPBE": -0.5, "spread": 1.9}, "perfect crystal": {"r²SCAN": -1.7, "PBEsol": -1.8, "RPBE": 0.1, "spread": 1.9}}, "at_400_C": {"easiest direction": {"r²SCAN": 4.7, "PBEsol": 5.1, "RPBE": 5.7, "spread": 1.0}, "perfect crystal": {"r²SCAN": 5.1, "PBEsol": 5.0, "RPBE": 6.0, "spread": 1.0}}}}, "structures": {"of": "the Ti interstitial, at the boundary, relaxed in r²SCAN", "cell_A": [[9.5577, 5.9227, 0.0], [-9.5577, 5.9227, 0.0], [0.0, 0.0, 23.9105]], "boundary_at_z_A": 11.96, "symbols": "Si Si Si Si Si Si Si Si Si Si Si Si Si Si Si Si Si Si Si Si Si Si Si Si Si Si Si Si Si Si Si Si Ti Ti Ti Ti Ti Ti Ti Ti Si Si Si Si Si Si Si Si Si Si Si Si Si Si Si Si Si Si Si Si Si Si Si Si Si Si Si Si Si Si Si Si Si Si Si Si Si Si Si Si Si Si Si Si Si Si Si Si Si Si Si Si Si Si Si Si Si Si Si Si Si Si Si Si Si Si Si Si Si Si Si Si Si Si Si Si Si Si Si Si Si Si Si Si Si Si Si Si Si Si Si Si Si Si Si Si Ti Ti Ti Ti Ti Ti Ti Ti Ti Ti Ti Ti Ti Ti Ti Ti Ti Ti Ti Ti Ti Ti Ti Ti Ti Ti Ti Ti Ti Ti Ti Ti Ti Ti Ti Ti Ti Ti Ti Ti Ti Ti Ti Ti Ti Ti Ti Ti Ti Ti Ti Ti Ti Ti Ti Ti Ti", "lowest_form_A": [[-1.78, 11.53, 1.15], [-3.0, 8.57, 1.15], [-0.6, 9.53, 1.99], [-4.18, 6.57, 1.99], [-0.6, 9.53, 21.92], [-4.18, 6.57, 21.92], [-3.0, 8.57, 22.76], [-1.78, 11.53, 22.76], [3.0, 5.61, 1.15], [1.78, 2.65, 1.15], [4.18, 3.61, 1.99], [0.6, 0.65, 1.99], [4.18, 3.61, 21.92], [0.6, 0.65, 21.92], [1.78, 2.65, 22.76], [3.0, 5.61, 22.76], [3.0, 11.53, 1.15], [1.78, 8.57, 1.15], [4.18, 9.53, 1.99], [0.6, 6.57, 1.99], [4.18, 9.53, 21.92], [0.6, 6.57, 21.92], [1.78, 8.57, 22.76], [3.0, 11.53, 22.76], [7.78, 11.53, 1.15], [6.56, 8.57, 1.15], [8.95, 9.53, 1.99], [5.38, 6.57, 1.99], [8.95, 9.53, 21.92], [5.38, 6.57, 21.92], [6.56, 8.57, 22.76], [7.78, 11.53, 22.76], [-4.14, 10.6, 0.0], [-0.64, 7.63, 0.0], [0.64, 4.67, 0.0], [4.14, 1.71, 0.0], [0.64, 10.6, 0.0], [4.14, 7.63, 0.0], [5.42, 10.6, 0.0], [8.92, 7.63, 0.0], [-4.19, 8.43, 3.98], [-0.59, 11.39, 3.98], [-1.79, 9.44, 5.01], [-3.0, 6.48, 5.01], [-1.79, 11.28, 6.92], [-2.99, 8.32, 6.91], [-4.2, 6.38, 7.96], [-0.6, 9.32, 7.96], [-4.1, 8.2, 9.93], [-0.63, 11.15, 9.95], [-1.78, 9.17, 10.8], [-2.97, 6.2, 10.81], [-2.97, 6.2, 13.11], [-1.78, 9.17, 13.11], [-4.1, 8.2, 13.98], [-0.63, 11.16, 13.96], [-0.6, 9.32, 15.95], [-4.2, 6.38, 15.95], [-2.99, 8.32, 17.0], [-1.79, 11.28, 17.0], [-3.0, 6.48, 18.9], [-1.79, 9.44, 18.9], [-0.59, 11.39, 19.93], [-4.19, 8.44, 19.93], [0.59, 2.5, 3.98], [4.19, 5.46, 3.97], [2.98, 3.52, 5.03], [1.79, 0.56, 5.02], [2.98, 5.35, 6.95], [1.79, 2.39, 6.95], [0.59, 0.44, 7.98], [4.19, 3.4, 7.99], [0.46, 2.26, 9.82], [4.27, 5.41, 9.94], [3.4, 3.42, 10.74], [1.79, 0.04, 10.76], [1.8, 0.04, 13.15], [3.4, 3.42, 13.17], [0.46, 2.26, 14.09], [4.27, 5.41, 13.97], [4.19, 3.4, 15.92], [0.59, 0.44, 15.93], [1.79, 2.39, 16.96], [2.98, 5.34, 16.96], [1.79, 0.56, 18.89], [2.98, 3.52, 18.88], [4.19, 5.46, 19.93], [0.59, 2.51, 19.93], [0.59, 8.42, 3.97], [4.19, 11.39, 3.98], [2.99, 9.44, 5.02], [1.79, 6.47, 5.02], [2.99, 11.29, 6.92], [1.78, 8.31, 6.9], [0.6, 6.36, 7.97], [4.18, 9.33, 7.95], [0.58, 8.2, 9.94], [4.19, 11.17, 9.93], [2.98, 9.18, 10.8], [1.8, 6.26, 10.8], [1.8, 6.26, 13.11], [2.98, 9.18, 13.12], [0.58, 8.2, 13.98], [4.19, 11.17, 13.98], [4.18, 9.33, 15.96], [0.6, 6.35, 15.95], [1.78, 8.31, 17.0], [2.99, 11.29, 16.99], [1.79, 6.47, 18.89], [3.0, 9.44, 18.9], [4.19, 11.39, 19.93], [0.59, 8.43, 19.94], [5.37, 8.43, 3.98], [8.97, 11.39, 3.97], [7.77, 9.44, 5.01], [6.56, 6.47, 5.01], [7.76, 11.3, 6.91], [6.57, 8.33, 6.91], [5.39, 6.38, 7.93], [8.93, 9.36, 7.95], [5.37, 8.25, 9.94], [8.93, 11.2, 9.92], [7.72, 9.23, 10.8], [6.57, 6.28, 10.8], [6.56, 6.28, 13.11], [7.72, 9.23, 13.11], [5.37, 8.25, 13.97], [8.93, 11.2, 13.99], [8.93, 9.36, 15.96], [5.39, 6.38, 15.98], [6.56, 8.33, 17.0], [7.76, 11.29, 17.0], [6.56, 6.48, 18.9], [7.77, 9.44, 18.9], [8.97, 11.39, 19.93], [5.37, 8.43, 19.93], [-1.78, 7.5, 3.02], [-3.0, 10.46, 3.02], [-0.6, 7.39, 5.97], [-4.19, 10.36, 5.98], [-2.98, 10.28, 8.91], [-1.79, 7.3, 8.9], [-0.63, 7.14, 11.96], [-4.06, 10.2, 11.96], [-2.98, 10.28, 15.0], [-1.79, 7.3, 15.0], [-4.19, 10.36, 17.93], [-0.6, 7.39, 17.94], [-1.78, 7.5, 20.88], [-3.0, 10.46, 20.89], [3.0, 1.58, 3.03], [1.78, 4.53, 3.03], [4.18, 1.48, 5.98], [0.6, 4.43, 5.97], [1.78, 4.32, 8.99], [2.97, 1.4, 9.01], [4.22, 1.21, 11.96], [0.53, 4.34, 11.96], [1.78, 4.32, 14.92], [2.97, 1.4, 14.9], [0.6, 4.43, 17.93], [4.18, 1.48, 17.94], [3.0, 1.58, 20.88], [1.78, 4.53, 20.88], [3.0, 7.5, 3.03], [1.78, 10.46, 3.03], [4.18, 7.39, 5.97], [0.6, 10.37, 5.98], [1.77, 10.22, 8.88], [2.99, 7.32, 8.9], [4.16, 7.2, 11.96], [0.59, 10.02, 11.96], [1.77, 10.22, 15.03], [2.99, 7.32, 15.0], [0.6, 10.37, 17.93], [4.18, 7.39, 17.94], [3.0, 7.5, 20.88], [1.78, 10.46, 20.89], [7.78, 7.5, 3.03], [6.56, 10.46, 3.02], [8.96, 7.4, 5.97], [5.38, 10.37, 5.97], [6.54, 10.28, 8.9], [7.77, 7.31, 8.92], [8.86, 7.14, 11.96], [5.38, 10.12, 11.96], [6.54, 10.27, 15.01], [7.77, 7.31, 14.99], [5.37, 10.37, 17.94], [8.96, 7.4, 17.94], [7.78, 7.5, 20.88], [6.56, 10.46, 20.89], [1.74, 2.15, 11.96]], "top_of_the_easiest_route_A": [[-1.78, 11.53, 1.15], [-3.0, 8.57, 1.15], [-0.6, 9.53, 1.99], [-4.18, 6.57, 1.99], [-0.6, 9.53, 21.92], [-4.18, 6.57, 21.92], [-3.0, 8.57, 22.76], [-1.78, 11.53, 22.76], [3.0, 5.61, 1.15], [1.78, 2.65, 1.15], [4.18, 3.61, 1.99], [0.6, 0.65, 1.99], [4.18, 3.61, 21.92], [0.6, 0.65, 21.92], [1.78, 2.65, 22.76], [3.0, 5.61, 22.76], [3.0, 11.53, 1.15], [1.78, 8.57, 1.15], [4.18, 9.53, 1.99], [0.6, 6.57, 1.99], [4.18, 9.53, 21.92], [0.6, 6.57, 21.92], [1.78, 8.57, 22.76], [3.0, 11.53, 22.76], [7.78, 11.53, 1.15], [6.56, 8.57, 1.15], [8.95, 9.53, 1.99], [5.38, 6.57, 1.99], [8.95, 9.53, 21.92], [5.38, 6.57, 21.92], [6.56, 8.57, 22.76], [7.78, 11.53, 22.76], [-4.14, 10.6, 0.0], [-0.64, 7.63, 0.0], [0.64, 4.67, 0.0], [4.14, 1.71, 0.0], [0.64, 10.6, 0.0], [4.14, 7.63, 0.0], [5.42, 10.6, 0.0], [8.92, 7.63, 0.0], [-4.2, 8.43, 3.97], [-0.6, 11.39, 3.97], [-1.8, 9.44, 5.01], [-3.0, 6.48, 5.0], [-1.81, 11.28, 6.9], [-3.01, 8.31, 6.91], [-4.21, 6.37, 7.96], [-0.62, 9.31, 7.94], [-4.17, 8.22, 9.91], [-0.7, 11.13, 9.88], [-1.84, 9.14, 10.8], [-3.01, 6.23, 10.8], [-2.95, 6.22, 13.1], [-1.76, 9.2, 13.12], [-4.11, 8.21, 14.0], [-0.46, 11.19, 13.9], [-0.6, 9.33, 15.94], [-4.16, 6.4, 15.99], [-2.97, 8.34, 17.0], [-1.77, 11.27, 17.0], [-3.0, 6.48, 18.92], [-1.77, 9.44, 18.91], [-0.58, 11.39, 19.94], [-4.19, 8.44, 19.94], [0.59, 2.51, 3.97], [4.18, 5.47, 3.97], [2.98, 3.52, 5.01], [1.78, 0.55, 5.01], [2.98, 5.36, 6.91], [1.77, 2.4, 6.91], [0.57, 0.43, 7.93], [4.17, 3.42, 7.96], [0.54, 2.38, 9.86], [4.21, 5.32, 9.91], [3.08, 3.36, 10.78], [1.46, 0.27, 10.56], [1.78, 1.89, 12.36], [3.29, 3.49, 13.18], [0.46, 2.25, 14.21], [4.31, 5.42, 13.99], [4.2, 3.4, 15.95], [0.64, 0.4, 15.92], [1.8, 2.39, 16.98], [2.99, 5.35, 16.99], [1.8, 0.56, 18.89], [2.99, 3.52, 18.9], [4.19, 5.46, 19.94], [0.6, 2.5, 19.94], [0.59, 8.43, 3.97], [4.18, 11.39, 3.97], [2.99, 9.44, 5.01], [1.78, 6.48, 5.0], [2.98, 11.28, 6.92], [1.78, 8.31, 6.9], [0.58, 6.36, 7.95], [4.18, 9.33, 7.96], [0.58, 8.16, 9.91], [4.11, 11.22, 9.98], [2.99, 9.21, 10.85], [1.79, 6.22, 10.8], [1.8, 6.21, 13.12], [2.98, 9.01, 13.16], [0.57, 8.16, 13.99], [4.31, 11.17, 14.15], [4.21, 9.29, 15.98], [0.59, 6.35, 15.96], [1.78, 8.29, 17.03], [3.02, 11.28, 17.01], [1.79, 6.46, 18.91], [3.0, 9.44, 18.9], [4.19, 11.39, 19.94], [0.6, 8.42, 19.94], [5.36, 8.43, 3.97], [8.96, 11.39, 3.96], [7.76, 9.44, 5.01], [6.55, 6.48, 5.0], [7.75, 11.29, 6.91], [6.55, 8.33, 6.91], [5.37, 6.38, 7.94], [8.93, 9.35, 7.92], [5.37, 8.25, 9.95], [8.95, 11.18, 9.95], [7.75, 9.2, 10.8], [6.54, 6.26, 10.78], [6.62, 6.23, 13.09], [7.77, 9.2, 13.11], [5.4, 8.22, 13.95], [8.96, 11.17, 13.96], [8.9, 9.37, 16.0], [5.4, 6.37, 16.0], [6.58, 8.32, 17.01], [7.75, 11.3, 17.02], [6.58, 6.47, 18.9], [7.78, 9.43, 18.91], [8.97, 11.39, 19.94], [5.38, 8.42, 19.95], [-1.78, 7.5, 3.02], [-3.01, 10.46, 3.02], [-0.61, 7.4, 5.96], [-4.19, 10.37, 5.96], [-3.01, 10.26, 8.9], [-1.8, 7.28, 8.9], [-0.63, 7.14, 11.96], [-4.14, 10.13, 11.94], [-2.97, 10.28, 15.0], [-1.77, 7.29, 15.01], [-4.18, 10.36, 17.94], [-0.59, 7.39, 17.95], [-1.77, 7.5, 20.89], [-3.0, 10.46, 20.89], [3.0, 1.57, 3.02], [1.77, 4.53, 3.02], [4.17, 1.48, 5.97], [0.59, 4.44, 5.96], [1.78, 4.36, 8.9], [2.97, 1.4, 8.9], [4.22, 1.32, 11.96], [0.64, 4.19, 11.95], [1.78, 4.33, 15.0], [2.98, 1.42, 14.91], [0.6, 4.43, 17.95], [4.19, 1.48, 17.95], [3.0, 1.57, 20.89], [1.78, 4.53, 20.89], [3.0, 7.5, 3.02], [1.77, 10.46, 3.02], [4.17, 7.4, 5.96], [0.59, 10.36, 5.97], [1.76, 10.21, 8.88], [2.98, 7.32, 8.91], [4.16, 7.16, 11.94], [0.51, 9.98, 11.85], [1.81, 10.15, 15.07], [2.99, 7.28, 15.03], [0.61, 10.36, 17.93], [4.19, 7.39, 17.96], [3.01, 7.49, 20.89], [1.78, 10.45, 20.89], [7.78, 7.5, 3.02], [6.55, 10.46, 3.02], [8.94, 7.4, 5.95], [5.36, 10.37, 5.97], [6.54, 10.27, 8.92], [7.76, 7.32, 8.9], [8.94, 7.17, 11.93], [5.34, 10.16, 11.98], [6.56, 10.27, 15.0], [7.79, 7.28, 15.0], [5.39, 10.36, 17.96], [8.98, 7.39, 17.94], [7.78, 7.49, 20.89], [6.56, 10.45, 20.89], [2.38, 11.38, 12.71]]}, "notes_on_the_results": {"doubts": ["For the Ti interstitial, at the boundary: its route along [100] passes a form with an atom on another element's site, and such routes weren't sought systematically.", "For the Ti interstitial, at the boundary: its route along [01-1] passes a form with an atom on another element's site, and such routes weren't sought systematically.", "For the Ti interstitial, in the perfect crystal: its route in any direction passes a form with an atom on another element's site, and such routes weren't sought systematically."]}, "run_times": ["search for forms and paths on the learned potential PET-MAD (193 atoms): 12,206 s on 16 vCPUs (AMD EPYC).", "r²SCAN relaxations of forms, paths and saddles in the DFT code, 40 runs (97 to 193 atoms): 78 to 5,195 s each on 8 vCPUs (AMD EPYC, Intel Xeon).", "search for forms and paths on the learned potential PET-MAD, 19 runs (97 to 193 atoms): 3 to 2,618 s each on 8 vCPUs (AMD EPYC, Intel Xeon).", "r²SCAN single point, with a search for lower electronic states, in the DFT code, 17 runs (193 to 385 atoms): 32 to 94 s each on one H100.", "PBEsol stresses of the perfect crystal, for its lattice, in the DFT code (6 atoms): 76 s on 16 vCPUs (AMD EPYC).", "PBEsol single point, with a search for lower electronic states, in the DFT code, 4 runs (193 atoms): 21 to 26 s each on one H100.", "RPBE stresses of the perfect crystal, for its lattice, in the DFT code (6 atoms): 59 s on 16 vCPUs (AMD EPYC).", "RPBE single point, with a search for lower electronic states, in the DFT code, 4 runs (193 atoms): 21 to 29 s each on one H100.", "r²SCAN single point, with a search for lower electronic states, in the DFT code (192 atoms): 27 s on one H200.", "PBEsol single point, with a search for lower electronic states, in the DFT code (192 atoms): 19 s on one H200.", "RPBE single point, with a search for lower electronic states, in the DFT code (192 atoms): 24 s on one H200.", "r²SCAN single point, with a search for lower electronic states, in the DFT code, 12 runs (96 to 97 atoms): 224 to 751 s each on 8 vCPUs (AMD EPYC, Intel Xeon).", "PBEsol single point, with a search for lower electronic states, in the DFT code, 4 runs (96 to 97 atoms): 115 to 339 s each on 8 vCPUs (AMD EPYC, Intel Xeon).", "RPBE single point, with a search for lower electronic states, in the DFT code, 4 runs (96 to 97 atoms): 99 to 324 s each on 8 vCPUs (AMD EPYC, Intel Xeon).", "r²SCAN relaxation (97 atoms): 70 s on 8 vCPUs (AMD EPYC).", "r²SCAN relaxation (385 atoms): 18 s on one H100."]}